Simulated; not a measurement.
{"title": "Ordered monolayers of R–SH (R = octadecyl) on bare anatase TiO₂(101)", "method": "Plane-wave PAW DFT in VASP 6.6.1, at 0 K with no vibrations. rev-vdW-DF2 relaxed the structures, and r²SCAN+rVV10, optB88-vdW and BEEF-vdW are single points on those. The three vdW-DFs use VASP's recommended PAW datasets at 500 eV, and r²SCAN+rVV10 harder ones at 600 eV. The single points have real-space projectors, a dipole correction and on a metal a finer mesh of k-points than the relaxations. Smearing is Gaussian, of 0.15 eV on a metal and otherwise 0.03, and energies are extrapolated to none. At each density, rigid molecules with extended chains were packed from random starts, the learned potential PET-MAD-S with D3 relaxed and varied the best of those, and DFT relaxed the lowest few. The free molecule is the lowest of up to four conformers, with its chain extended. A second search on the potential began from the lowest arrangements of the heads and their protons that it had found with ethyl tails.", "known_errors": "This kind of calculation missed our marks against measured monolayers, each of which was compared at its measured density, or else at the one with the lowest energy per molecule. For 33 layers the change of work function was off by 0.5 to 0.6 eV (69 to 87%, by the functional), mostly too negative, which is about as poor as guessing one value. Only 8 of those were measured from a clean face, and there rev-vdW-DF2 was off by 0.4 eV (56%). The tilts of 22 were off by 23° (109%), mostly too large. The thicknesses of 13 were off by 18%, and the densities of 18 by 19%, both mostly too small. The energies are unchecked. A second, harder search of 55 random layers found a packing over 0.1 eV lower for 3 of them, by up to 0.3 eV (16%). It moved their changes of work function, which depend strongly on the packing, by about 0.14 eV (12%) on average, and by up to 1.6 eV. Finer k-points moved 16 layers' energies by at most 0.02 eV (0.3% on average). The layer is a perfect crystal with at most three molecules in its cell, on a flat face. So small a cell can space the heads unevenly, which overstates a layer's crowding. A real layer has disordered chains, domains and pinholes, and may rebuild the face, as thiolates do on Cu, Ag and Au by binding adatoms. The search started from the stated form of the head, with acidic protons free to move, so another form may be lower. No barrier to forming the layer, or to its falling apart, was calculated. The energies leave out the entropy that a gas loses on binding, and any solvent, so they don't by themselves say which density forms. ", "face": {"name": "bare anatase TiO₂(101)", "made": "The slab was cut from the bulk crystal, with 4 corrugated layers, of which the lowest is held. Its back is bare and relaxed. It keeps the lattice constants of r²SCAN+rVV10, and was relaxed again in each layer's own cell."}, "molecule": {"formula": "C₁₈H₃₈S", "smiles": "SCCCCCCCCCCCCCCCCCC", "R": "octadecyl"}, "equation": "R–SH → RS* + H*", "notation": "* marks what is on the face, and a negative energy is downhill from the clean face and the gas. The H* is on one of the face's anions. A tilt is from the face's normal, and the thickness runs from the clean face's highest atom to each molecule's highest, both other than H, and is averaged over the cell's molecules. The change of work function is that of the vacuum level over the face, against that under the slab. It leaves out band bending.", "layers": [{"molecules_per_nm²": 5.17, "area_per_molecule_Å²": 19.3, "molecules_in_the_cell": 2, "k_points": "3×3", "energy_of_the_equation_per_molecule_eV": {"rev-vdW-DF2": -2.15, "r²SCAN+rVV10": -2.22, "optB88-vdW": -2.86, "BEEF-vdW": -1.6}, "energy_per_area_in_rev-vdW-DF2_eV_per_nm²": -11.1, "change_of_work_function_eV": {"rev-vdW-DF2": -1.41, "r²SCAN+rVV10": -1.43, "optB88-vdW": -1.42, "BEEF-vdW": -1.41}, "tilt_of_each_tail_degrees": [27, 27], "thickness_Å": 22.8, "gauche_bonds_within_the_cell's_tails": 0, "each_molecule's_bonds_to_the_face_Å": ["none", "S–Ti 2.70"], "packings_relaxed_with_the_potential": 891, "DFT's_other_packings_above_it_eV_per_molecule": [0.01, 0.07], "doubts": ["Some of these results are doubtful; see the notes after them."], "notes_on_the_results": {"doubts": ["Not every molecule has a bond to the face, going by distances.", "Protons moved as it relaxed. In each cell the molecules have given none to the face, where by the equation they give 2. The values are of the relaxed structure."]}}, {"molecules_per_nm²": 3.45, "area_per_molecule_Å²": 29.0, "molecules_in_the_cell": 2, "k_points": "2×3", "energy_of_the_equation_per_molecule_eV": {"rev-vdW-DF2": -2.24, "r²SCAN+rVV10": -2.31, "optB88-vdW": -2.95, "BEEF-vdW": -1.71}, "energy_per_area_in_rev-vdW-DF2_eV_per_nm²": -7.7, "change_of_work_function_eV": {"rev-vdW-DF2": -1.7, "r²SCAN+rVV10": -1.74, "optB88-vdW": -1.71, "BEEF-vdW": -1.7}, "tilt_of_each_tail_degrees": [53, 53], "thickness_Å": 15.6, "gauche_bonds_within_the_cell's_tails": 0, "each_molecule's_bonds_to_the_face_Å": ["S–Ti 2.78", "S–Ti 2.76"], "packings_relaxed_with_the_potential": 884, "DFT's_other_packings_above_it_eV_per_molecule": [0.13, 0.14], "doubts": ["Some of these results are doubtful; see the notes after them."], "notes_on_the_results": {"doubts": ["Protons moved as it relaxed. In each cell the molecules have given none to the face, where by the equation they give 2. The values are of the relaxed structure."]}}, {"molecules_per_nm²": 2.58, "area_per_molecule_Å²": 38.7, "molecules_in_the_cell": 1, "k_points": "3×3", "energy_of_the_equation_per_molecule_eV": {"rev-vdW-DF2": -2.27, "r²SCAN+rVV10": -2.38, "optB88-vdW": -2.98, "BEEF-vdW": -1.76}, "energy_per_area_in_rev-vdW-DF2_eV_per_nm²": -5.9, "change_of_work_function_eV": {"rev-vdW-DF2": -1.3, "r²SCAN+rVV10": -1.32, "optB88-vdW": -1.31, "BEEF-vdW": -1.3}, "tilt_of_each_tail_degrees": [64], "thickness_Å": 12.0, "gauche_bonds_within_the_cell's_tails": 0, "each_molecule's_bonds_to_the_face_Å": ["S–Ti 2.73"], "packings_relaxed_with_the_potential": 402, "DFT's_other_packings_above_it_eV_per_molecule": [0.0, 0.2], "doubts": ["Some of these results are doubtful; see the notes after them."], "notes_on_the_results": {"doubts": ["Protons moved as it relaxed. In each cell the molecules have given none to the face, where by the equation they give 1. The values are of the relaxed structure."]}}], "between_the_densities": {"molecules_per_nm²_with_the_lowest_energy_per_molecule": {"rev-vdW-DF2": 2.58, "r²SCAN+rVV10": 2.58, "optB88-vdW": 2.58, "BEEF-vdW": 2.58}, "one_density_is_within_0.05_eV_of_the_lowest_in_every_method": true, "energy_of_each_added_molecule_eV": {"from 2.58 to 3.45 per nm²": {"rev-vdW-DF2": -2.1, "r²SCAN+rVV10": -2.1, "optB88-vdW": -2.9, "BEEF-vdW": -1.5}, "from 3.45 to 5.17 per nm²": {"rev-vdW-DF2": -2.0, "r²SCAN+rVV10": -2.0, "optB88-vdW": -2.7, "BEEF-vdW": -1.4}}, "note": "An added molecule's energy is a small difference between two layers, which magnifies their errors several times."}, "structure_of_one_layer": {"molecules_per_nm²": 3.45, "cell_Å": [[-9.438, 5.124, 0.0], [-1.888, -5.124, 0.0], [0.0, 0.0, 54.0]], "atoms_Å": ["O -1.89 -3.60 1.00 held", "Ti -1.89 -2.00 1.88 held", "O -9.44 3.63 1.66 held", "O -1.89 -0.04 2.40 held", "Ti -1.89 -4.78 2.41 held", "O -1.89 -2.95 3.38 held", "O -9.44 5.04 4.47", "Ti -1.89 -3.46 5.34", "O -9.44 2.07 5.39", "O -1.89 -1.56 5.97", "Ti -9.44 3.95 6.02", "O -1.89 -4.50 6.88", "O -9.44 3.53 8.00", "Ti -1.89 -4.92 8.85", "O -9.44 0.58 8.91", "O -1.89 -3.05 9.50", "Ti -9.43 2.48 9.54", "O -9.43 4.25 10.41", "O -9.44 2.01 11.49", "Ti -9.44 3.85 12.42", "O -1.89 -0.90 12.47", "O -1.86 -4.57 13.23", "Ti -9.44 1.07 13.00", "O -9.44 2.68 13.90", "O -3.78 1.53 1.00 held", "Ti -5.66 -2.00 1.88 held", "O -3.78 -1.50 1.66 held", "O -5.66 -0.04 2.40 held", "Ti -3.78 0.34 2.41 held", "O -5.66 -2.95 3.38 held", "O -3.78 -0.09 4.48", "Ti -3.78 1.65 5.34", "O -3.78 -3.06 5.40", "O -5.66 -1.56 5.98", "Ti -3.78 -1.18 6.05", "O -3.78 0.61 6.90", "O -3.78 -1.61 8.03", "Ti -3.78 0.18 8.87", "O -1.89 0.58 8.93", "O -5.67 -3.06 9.54", "Ti -3.78 -2.66 9.61", "O -3.78 -0.89 10.44", "O -3.77 -3.13 11.57", "Ti -3.78 -1.30 12.47", "O -5.67 -0.88 12.49", "O -3.79 0.56 13.25", "Ti -1.90 1.04 13.14", "O -3.79 -2.43 13.95", "O -7.55 1.53 1.00 held", "Ti -7.55 3.12 1.88 held", "O -7.55 -1.50 1.66 held", "O -9.44 -0.04 2.40 held", "Ti -7.55 0.34 2.41 held", "O -7.55 2.17 3.38 held", "O -7.55 -0.09 4.48", "Ti -7.55 1.65 5.34", "O -5.66 2.06 5.40", "O -7.55 3.56 5.98", "Ti -7.55 -1.18 6.05", "O -7.55 0.61 6.89", "O -7.54 -1.61 8.03", "Ti -7.55 0.18 8.86", "O -5.66 0.58 8.94", "O -7.55 2.07 9.51", "Ti -5.66 2.47 9.61", "O -7.55 -0.88 10.43", "O -5.69 2.00 11.58", "Ti -7.55 -1.29 12.46", "O -9.44 -0.90 12.46", "O -7.58 0.57 13.25", "Ti -5.67 1.06 13.16", "O -5.64 2.73 13.97", "S -1.77 -0.21 15.62", "C -1.22 1.21 16.64", "C -2.47 1.73 17.35", "C -2.21 3.00 18.15", "C -3.45 3.41 18.94", "C -3.33 4.78 19.60", "C -4.54 5.14 20.45", "C -4.46 6.53 21.07", "C -5.65 6.87 21.96", "C -5.55 8.25 22.60", "C -6.74 8.59 23.49", "C -6.64 9.96 24.14", "C -7.82 10.30 25.04", "C -7.73 11.68 25.68", "C -8.90 12.01 26.61", "C -8.81 13.41 27.21", "C -9.97 13.77 28.14", "C -9.87 15.19 28.70", "C -11.04 15.56 29.61", "H -0.47 0.85 17.36", "H -0.78 1.97 15.99", "H -2.87 0.94 18.01", "H -3.25 1.94 16.60", "H -1.92 3.81 17.46", "H -1.36 2.85 18.84", "H -3.67 2.65 19.71", "H -4.32 3.41 18.26", "H -2.42 4.81 20.23", "H -3.18 5.55 18.81", "H -5.46 5.08 19.83", "H -4.67 4.38 21.25", "H -4.36 7.29 20.27", "H -3.52 6.60 21.67", "H -6.58 6.81 21.36", "H -5.75 6.10 22.75", "H -5.45 9.02 21.81", "H -4.62 8.31 23.19", "H -7.67 8.54 22.89", "H -6.85 7.81 24.27", "H -5.70 10.01 24.74", "H -6.53 10.74 23.36", "H -8.76 10.23 24.45", "H -7.91 9.53 25.83", "H -7.66 12.45 24.89", "H -6.78 11.75 26.25", "H -8.95 11.26 27.42", "H -9.85 11.91 26.05", "H -7.85 13.50 27.77", "H -8.75 14.16 26.39", "H -10.92 13.65 27.60", "H -10.01 13.04 28.98", "H -9.82 15.90 27.85", "H -8.92 15.30 29.25", "H -10.97 16.60 29.96", "H -11.07 14.90 30.50", "H -12.00 15.45 29.08", "S -5.76 0.06 15.73", "C -7.34 0.62 16.48", "C -7.23 2.04 17.02", "C -8.46 2.43 17.85", "C -8.35 3.80 18.52", "C -9.54 4.16 19.41", "C -9.40 5.50 20.14", "C -10.62 5.86 21.00", "C -10.49 7.21 21.71", "C -11.70 7.56 22.59", "C -11.61 8.94 23.23", "C -12.80 9.28 24.13", "C -12.73 10.69 24.74", "C -13.92 11.02 25.64", "C -13.84 12.41 26.27", "C -15.03 12.74 27.17", "C -14.92 14.11 27.85", "C -16.11 14.44 28.75", "C -16.00 15.82 29.40", "H -8.13 0.55 15.71", "H -7.58 -0.09 17.29", "H -7.08 2.75 16.18", "H -6.32 2.11 17.66", "H -8.62 1.66 18.64", "H -9.36 2.40 17.21", "H -8.22 4.58 17.74", "H -7.42 3.84 19.13", "H -10.47 4.16 18.80", "H -9.68 3.35 20.16", "H -8.50 5.47 20.78", "H -9.23 6.31 19.40", "H -10.78 5.06 21.76", "H -11.53 5.86 20.37", "H -9.58 7.21 22.34", "H -10.35 8.01 20.96", "H -11.81 6.79 23.38", "H -12.62 7.50 21.98", "H -10.68 9.02 23.82", "H -11.52 9.71 22.43", "H -13.74 9.19 23.54", "H -12.88 8.53 24.94", "H -11.79 10.78 25.31", "H -12.67 11.44 23.93", "H -13.99 10.26 26.45", "H -14.86 10.93 25.06", "H -13.75 13.17 25.47", "H -12.90 12.49 26.87", "H -15.96 12.71 26.57", "H -15.14 11.96 27.94", "H -13.99 14.14 28.45", "H -14.81 14.90 27.08", "H -16.20 13.67 29.53", "H -17.04 14.38 28.15", "H -16.87 16.05 30.03", "H -15.93 16.61 28.63", "H -15.10 15.89 30.03", "H -10.02 4.32 15.38", "H -4.31 3.96 15.32"]}, "run_times": ["rev-vdW-DF2 relaxation of a molecule in VASP, with the learned potential PET-MAD-S choosing the steps, 2 runs (57 atoms): 484 to 577 s each on 32 vCPUs (AMD EPYC).", "single points of a molecule in VASP, in rev-vdW-DF2, optB88-vdW, BEEF-vdW (57 atoms): 556 s on 32 vCPUs (AMD EPYC).", "single points of a molecule in VASP, in r²SCAN+rVV10 (57 atoms): 564 s on 32 vCPUs (AMD EPYC).", "search over packings with the learned potential PET-MAD-S and D3, 12 runs (66 to 186 atoms): 458 to 4,137 s each on 32 vCPUs (AMD EPYC, Intel Xeon).", "rev-vdW-DF2 relaxation in VASP, with the learned potential PET-MAD-S choosing the steps, 12 runs (72 to 186 atoms): 716 to 5,075 s each on 32 vCPUs (AMD EPYC, Intel Xeon).", "rev-vdW-DF2 relaxation in VASP, with the learned potential PET-MAD-S choosing the steps, 3 runs (48 atoms): 808 to 5,484 s each on 16 vCPUs (AMD EPYC).", "single points in VASP, in rev-vdW-DF2, optB88-vdW, BEEF-vdW, 4 runs (72 to 186 atoms): 758 to 1,387 s each on 32 vCPUs (AMD EPYC, Intel Xeon).", "single points in VASP, in r²SCAN+rVV10, 5 runs (48 to 186 atoms): 1,414 to 3,396 s each on 32 vCPUs (AMD EPYC, Intel Xeon).", "single points in VASP, in rev-vdW-DF2, with spin, 3 runs (105 to 186 atoms): 789 to 2,930 s each on 32 vCPUs (AMD EPYC).", "single points in VASP, in rev-vdW-DF2, optB88-vdW, BEEF-vdW (48 atoms): 1,077 s on 16 vCPUs (AMD EPYC).", "search over packings with the learned potential PET-MAD-S and D3, 6 runs (57 to 105 atoms): 260 to 811 s each on 16 vCPUs (AMD EPYC, Intel Xeon)."]}